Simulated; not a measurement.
{"material": "P6₃mc CdSe(11-20) on P2/c GdTaO₄(010)", "family": "junctions of semiconductors and insulators", "design": {"substrate": "GdTaO4", "film": "CdSe", "fit": 1}, "method": "One abrupt interface between two stoichiometric slabs in vacuum, at 0 K, with the film strained to the substrate. Indices are on the axes of each space group's standard setting. Each crystal was relaxed beforehand in r²SCAN+rVV10 in VASP. The learned potential PET-MAD ranked its faces and endings, and with D3 chose the arrangement, and but for magnetic metals and some other magnets set the film's thinning and inner displacements and each slab's far face, which DFT holds as they are. r²SCAN+rVV10 in our DFT code (PAW, 480 eV, dipole correction) relaxed up to 6 Å on each side of the interface, and the same atoms of each slab alone, for up to three pairs of endings. The values are those of the pair with the highest work of separation less the cost of its two cuts, which is the potential's less what the bare slabs gain in DFT. Band edges are those of the unstrained bulk crystals in HSE06, plus any spin–orbit shift from r²SCAN in VASP, lined up by the atoms' potentials in each slab's middle, and followed to the interface along any field there.", "check_against_measurements": {"summary": "The valence offsets were compared with published measurements on 103 pairs, whatever face was measured, and the conduction offsets on 40, many of them derived from measured gaps. They were 0.91 and 0.93 eV off (root mean square). Half of the valence offsets were within 0.38 eV, but 19 missed by over 1 eV, and the worst by 3.9 eV. Sorted afterwards, those with a face that is said to be made neutral by a partly filled plane, or with a warning of a field, did no better than predicting no change, and those with a gap of over 6 eV were about 1.2 eV off. The work and the dipole are unchecked. About a fifth of the library was added after this comparison: most of its magnets, ordered alloys and semimetals, every crystal of over 24 atoms, and those with Pr, Nd or a noble gas.", "properties": {"valence offset": {"bar": "missed, with a mean error in a change of 0.92 eV, against a bar of 0.35 and 1.76 for predicting no change", "least_change_taken_as_resolved": "0.95 eV"}, "conduction offset": {"bar": "missed, with a mean error in a change of 0.70 eV, against a bar of 0.35 and 1.42 for predicting no change", "least_change_taken_as_resolved": "0.95 eV"}}}, "known_limit": "Where our DFT code holds a lanthanide's 4f shell in the core, it uses pslibrary's PAW files with an added f projector. That projector was set by agreement with VASP, so a repeat in VASP isn't wholly independent.", "warnings": ["The 4f electrons of Gd are held in the core, as for a trivalent atom, by pslibrary's PAW files with an added f projector that was set by agreement with VASP.", "Nothing tests how far the two crystals would react in time, or whether this interface could be grown. Other faces, endings or oxygen contents can give very different values."], "substrate": {"formula": "GdTaO4", "space_group": "P2/c", "lattice_lengths_A": [5.141, 5.462, 5.326], "face": "(010)", "cells_in_the_ending": 1, "outer_planes_before_relaxing": "O₂, Gd at 0.8 Å, Ta at 1.2 Å, O₂ at 1.9 Å", "on_the_relaxed_bare_face": "each element's outermost atom lies at a depth of 0.0 Å for O, 0.9 Å for Gd and 1.1 Å for Ta", "hse06_gap_eV": 5.6, "r2scan_rvv10_gap_without_spin_orbit_coupling_eV": 4.54, "spin_orbit_coupling_included": true, "bare_ionisation_energy_eV": 8.5, "bare_electron_affinity_eV": 2.89}, "film": {"formula": "CdSe", "space_group": "P6_3mc", "lattice_lengths_A": [4.328, 4.328, 7.049], "face": "(11-20)", "cells_in_the_ending": 1, "outer_planes_before_relaxing": "Cd₂Se₂, Cd₂Se₂ at 2.2 Å", "on_the_relaxed_bare_face": "each element's outermost atom lies at a depth of 0.0 Å for Se and 0.7 Å for Cd", "note": "The lattice lengths are the unstrained crystal's, and the bare levels the strained film's.", "hse06_gap_eV": 1.46, "r2scan_rvv10_gap_without_spin_orbit_coupling_eV": 1.08, "spin_orbit_coupling_included": true, "bare_ionisation_energy_eV": 6.17, "bare_electron_affinity_eV": 4.71}, "fit": "1 cell of CdSe(11-20) on 2 of GdTaO₄(010), with [0001] along [101], in 54.4 Å² and 140 atoms; the film is strained by +4.8% and −1.8% in the plane and −1.7% along its normal", "values": {"valence_offset_eV": 2.5, "conduction_offset_eV": -1.64, "work_of_separation_J_per_m2": 0.59, "shortest_distance_across_A": 2.35, "interface_dipole_eV": 0.17, "alignment": "straddling (type I), with the lower conduction edge in CdSe and the higher valence edge in CdSe"}, "standard_errors": {}, "definitions": {"valence_offset_eV": "The film's valence edge less the substrate's.", "conduction_offset_eV": "The film's conduction edge less the substrate's.", "work_of_separation_J_per_m2": "The energy to part the interface into two relaxed slabs, with the film still strained.", "shortest_distance_across_A": "The shortest distance between an atom of the substrate and one of the film.", "interface_dipole_eV": "How far joining raises the film's levels against the substrate's, from where a common vacuum level puts them."}, "search": ["the learned potential PET-MAD, with D3's dispersion, relaxed 32 placings, and has a work of separation of 0.61 J/m² for this one", "GdTaO₄ ends, before relaxing and in one cell of its face, in O₂, Gd at 0.8 Å, Ta at 1.2 Å, O₂ at 1.9 Å", "CdSe ends, before relaxing and in one cell of its face, in Cd₂Se₂, Cd₂Se₂ at 2.2 Å", "the potential has no spin, and was given Y in place of Gd"], "other_endings": [], "bonding": "shortest distance across 2.35 Å (Cd–O, the film's atom first); contacts within 1.17 times their covalent radii and 0.7 Å of both atoms' shortest: Cd–O 3.7 per nm² at 2.35 Å, Se–Gd 3.7 per nm² at 2.99 Å", "structure": {"cell_A": [[-4.522, 5.29, 0.0], [-5.76, -5.29, 0.0], [0.0, 0.0, 57.6]], "symbols": "O O Gd Ta O O O O Ta Gd O O O O Gd Ta O O O O Ta Gd O O O O Gd Ta O O O O Ta Gd O O O O Gd Ta O O O O Ta Gd O O O O Gd Ta O O O O Ta Gd O O O O Gd Ta O O O O Ta Gd O O O O Gd Ta O O O O Ta Gd O O O O Gd Ta O O O O Ta Gd O O Cd Cd Se Se Cd Cd Se Se Cd Cd Se Se Cd Cd Se Se Cd Cd Se Se Cd Cd Se Se Cd Cd Se Se Cd Cd Se Se Cd Cd Se Se Cd Cd Se Se Cd Cd Se Se", "substrate_atoms": 96, "positions_from_the_learned_potential_A": [[-8.85, -0.23, 6.71], [-6.88, -2.41, 6.71], [-4.99, 1.32, 7.67], [-7.87, -1.32, 7.82], [-3.48, 2.73, 8.56], [-6.49, -0.08, 8.56], [-6.85, -2.71, 9.37], [-3.75, 0.06, 9.37], [-2.42, 1.32, 10.05], [-4.68, 3.97, 10.4], [-1.23, 0.51, 11.24], [-3.6, 2.14, 11.24], [-9.05, -0.54, 12.13], [-6.68, -2.1, 12.13], [-4.99, 1.32, 12.95], [-7.87, -1.32, 13.35], [-3.44, 2.69, 14.07], [-6.53, -0.04, 14.07], [-6.84, -2.69, 14.74], [-3.75, 0.04, 14.74], [-2.42, 1.32, 15.46], [-4.68, 3.97, 15.85], [-1.23, 0.54, 16.68], [-3.6, 2.1, 16.68], [-9.05, -0.54, 17.59], [-6.68, -2.1, 17.59], [-4.99, 1.32, 18.42], [-7.87, -1.32, 18.81], [-3.44, 2.69, 19.53], [-6.53, -0.04, 19.53], [-6.84, -2.69, 20.2], [-3.75, 0.04, 20.2], [-2.42, 1.32, 20.92], [-4.68, 3.97, 21.31], [-1.23, 0.54, 22.14], [-3.6, 2.1, 22.14], [-9.05, -0.51, 23.02], [-6.68, -2.12, 23.03], [-4.99, 1.32, 23.86], [-7.86, -1.32, 24.21], [-3.43, 2.68, 24.89], [-6.55, -0.04, 24.92], [-6.77, -2.7, 25.67], [-3.8, 0.08, 25.74], [-2.4, 1.36, 26.36], [-4.68, 3.96, 26.71], [-1.41, 0.36, 27.58], [-3.26, 2.45, 27.53], [-3.71, -0.23, 6.71], [-6.27, 2.88, 6.71], [-5.61, -3.96, 7.67], [-2.73, -1.32, 7.82], [-4.1, -2.56, 8.56], [-1.35, -0.08, 8.56], [-6.23, 2.58, 9.37], [-8.89, 0.06, 9.37], [-7.56, 1.32, 10.05], [-5.3, -1.32, 10.4], [-6.38, 0.51, 11.24], [-4.22, -3.15, 11.24], [-3.91, -0.54, 12.13], [-6.07, 3.18, 12.13], [-5.61, -3.97, 12.95], [-2.73, -1.32, 13.35], [-4.06, -2.6, 14.07], [-1.39, -0.04, 14.07], [-6.22, 2.6, 14.74], [-8.89, 0.04, 14.74], [-7.56, 1.32, 15.46], [-5.3, -1.32, 15.85], [-6.38, 0.54, 16.68], [-4.22, -3.18, 16.68], [-3.91, -0.54, 17.59], [-6.07, 3.18, 17.59], [-5.61, -3.97, 18.42], [-2.73, -1.32, 18.81], [-4.06, -2.6, 19.53], [-1.39, -0.04, 19.53], [-6.22, 2.6, 20.2], [-8.89, 0.04, 20.2], [-7.56, 1.32, 20.92], [-5.3, -1.32, 21.31], [-6.38, 0.54, 22.14], [-4.22, -3.18, 22.14], [-3.91, -0.51, 23.05], [-6.06, 3.16, 23.06], [-5.61, -3.97, 23.84], [-2.72, -1.31, 24.23], [-4.04, -2.59, 24.9], [-1.4, -0.05, 24.93], [-6.19, 2.6, 25.75], [-8.96, 0.05, 25.67], [-7.62, 1.33, 26.36], [-5.3, -1.3, 26.7], [-6.69, 0.28, 27.58], [-4.15, -3.03, 27.52], [-2.35, -0.3, 50.18], [-5.89, 1.19, 50.18], [-4.92, 3.46, 50.89], [-4.72, -1.0, 50.88], [-5.11, -2.41, 48.7], [-3.51, 3.74, 48.7], [-7.95, 0.81, 48.6], [-1.77, 1.72, 48.6], [-2.24, 0.2, 46.46], [-6.4, 1.12, 46.46], [-5.07, 3.44, 46.53], [-4.67, -0.9, 46.51], [-5.14, -2.41, 44.38], [-3.54, 3.77, 44.38], [-7.98, 0.82, 44.38], [-1.81, 1.76, 44.38], [-2.26, 0.23, 42.25], [-6.42, 1.13, 42.25], [-5.1, 3.47, 42.25], [-4.69, -0.88, 42.25], [-5.14, -2.41, 40.12], [-3.54, 3.77, 40.12], [-7.98, 0.82, 40.12], [-1.81, 1.76, 40.12], [-2.26, 0.23, 37.99], [-6.42, 1.13, 37.99], [-5.1, 3.47, 37.99], [-4.69, -0.88, 37.99], [-5.14, -2.41, 35.86], [-3.54, 3.77, 35.86], [-7.98, 0.82, 35.86], [-1.81, 1.76, 35.86], [-2.23, 0.24, 33.72], [-6.44, 1.1, 33.72], [-5.13, 3.43, 33.77], [-4.65, -0.86, 33.76], [-5.03, -2.37, 31.61], [-3.59, 3.69, 31.62], [-8.07, 0.74, 31.65], [-1.72, 1.85, 31.67], [-2.24, 0.17, 29.77], [-6.33, 1.09, 29.75], [-5.19, 3.41, 29.6], [-4.61, -0.83, 29.57]], "relaxed_positions_A": [[-8.85, -0.23, 6.71], [-6.88, -2.41, 6.71], [-4.99, 1.32, 7.67], [-7.87, -1.32, 7.82], [-3.48, 2.73, 8.56], [-6.49, -0.08, 8.56], [-6.85, -2.71, 9.37], [-3.75, 0.06, 9.37], [-2.42, 1.32, 10.05], [-4.68, 3.97, 10.4], [-1.23, 0.51, 11.24], [-3.6, 2.14, 11.24], [-9.05, -0.54, 12.13], [-6.68, -2.1, 12.13], [-4.99, 1.32, 12.95], [-7.87, -1.32, 13.35], [-3.44, 2.69, 14.07], [-6.53, -0.04, 14.07], [-6.84, -2.69, 14.74], [-3.75, 0.04, 14.74], [-2.42, 1.32, 15.46], [-4.68, 3.97, 15.85], [-1.23, 0.54, 16.68], [-3.6, 2.1, 16.68], [-9.05, -0.54, 17.59], [-6.68, -2.1, 17.59], [-4.99, 1.32, 18.42], [-7.87, -1.32, 18.81], [-3.44, 2.69, 19.53], [-6.53, -0.04, 19.53], [-6.84, -2.69, 20.2], [-3.75, 0.04, 20.2], [-2.42, 1.32, 20.92], [-4.68, 3.97, 21.31], [-1.23, 0.54, 22.14], [-3.6, 2.1, 22.14], [-9.03, -0.52, 23.05], [-6.69, -2.12, 23.05], [-4.99, 1.32, 23.9], [-7.87, -1.32, 24.26], [-3.42, 2.68, 24.93], [-6.55, -0.04, 24.96], [-6.78, -2.69, 25.7], [-3.79, 0.07, 25.78], [-2.4, 1.36, 26.4], [-4.68, 3.96, 26.79], [-1.4, 0.39, 27.63], [-3.24, 2.44, 27.58], [-3.71, -0.23, 6.71], [-6.27, 2.88, 6.71], [-5.61, -3.96, 7.67], [-2.73, -1.32, 7.82], [-4.1, -2.56, 8.56], [-1.35, -0.08, 8.56], [-6.23, 2.58, 9.37], [-8.89, 0.06, 9.37], [-7.56, 1.32, 10.05], [-5.3, -1.32, 10.4], [-6.38, 0.51, 11.24], [-4.22, -3.15, 11.24], [-3.91, -0.54, 12.13], [-6.07, 3.18, 12.13], [-5.61, -3.97, 12.95], [-2.73, -1.32, 13.35], [-4.06, -2.6, 14.07], [-1.39, -0.04, 14.07], [-6.22, 2.6, 14.74], [-8.89, 0.04, 14.74], [-7.56, 1.32, 15.46], [-5.3, -1.32, 15.85], [-6.38, 0.54, 16.68], [-4.22, -3.18, 16.68], [-3.91, -0.54, 17.59], [-6.07, 3.18, 17.59], [-5.61, -3.97, 18.42], [-2.73, -1.32, 18.81], [-4.06, -2.6, 19.53], [-1.39, -0.04, 19.53], [-6.22, 2.6, 20.2], [-8.89, 0.04, 20.2], [-7.56, 1.32, 20.92], [-5.3, -1.32, 21.31], [-6.38, 0.54, 22.14], [-4.22, -3.18, 22.14], [-3.89, -0.51, 23.08], [-6.08, 3.16, 23.08], [-5.61, -3.97, 23.88], [-2.72, -1.32, 24.28], [-4.04, -2.6, 24.94], [-1.4, -0.04, 24.97], [-6.2, 2.6, 25.79], [-8.95, 0.03, 25.7], [-7.62, 1.32, 26.41], [-5.3, -1.31, 26.78], [-6.7, 0.28, 27.64], [-4.16, -3.07, 27.57], [-2.35, -0.28, 50.25], [-5.9, 1.21, 50.25], [-4.93, 3.48, 50.96], [-4.72, -0.98, 50.95], [-5.12, -2.39, 48.77], [-3.52, 3.76, 48.77], [-7.96, 0.83, 48.67], [-1.78, 1.74, 48.67], [-2.25, 0.22, 46.53], [-6.41, 1.14, 46.53], [-5.08, 3.46, 46.59], [-4.68, -0.88, 46.58], [-5.15, -2.39, 44.45], [-3.55, 3.79, 44.45], [-7.99, 0.84, 44.45], [-1.81, 1.78, 44.45], [-2.27, 0.25, 42.32], [-6.43, 1.15, 42.32], [-5.11, 3.49, 42.32], [-4.69, -0.86, 42.32], [-5.15, -2.39, 40.19], [-3.55, 3.79, 40.19], [-7.99, 0.84, 40.19], [-1.81, 1.78, 40.19], [-2.27, 0.25, 38.06], [-6.43, 1.15, 38.06], [-5.11, 3.49, 38.06], [-4.69, -0.86, 38.06], [-5.15, -2.39, 35.93], [-3.55, 3.79, 35.93], [-7.99, 0.84, 35.93], [-1.81, 1.78, 35.93], [-2.23, 0.26, 33.8], [-6.45, 1.12, 33.8], [-5.14, 3.45, 33.84], [-4.66, -0.84, 33.83], [-5.03, -2.35, 31.69], [-3.6, 3.71, 31.7], [-8.08, 0.75, 31.73], [-1.71, 1.87, 31.74], [-2.21, 0.21, 29.83], [-6.34, 1.08, 29.83], [-5.21, 3.4, 29.68], [-4.59, -0.81, 29.64]], "largest_force_eV_per_A": 0.047}, "run_times": ["structure search with the learned potential PET-MAD and D3 (140 atoms): 357 s on 16 vCPUs (AMD EPYC).", "r²SCAN+rVV10 potentials and edges of a bulk crystal in our DFT code (12 atoms): 5 s on 16 vCPUs (AMD EPYC).", "HSE06 band edges of a bulk crystal in our DFT code (12 atoms): 31 s on 16 vCPUs (AMD EPYC).", "r²SCAN+rVV10 potentials and edges of a bulk crystal in our DFT code (4 atoms): 6 s on 16 vCPUs (AMD EPYC).", "HSE06 band edges of a bulk crystal in our DFT code (4 atoms): 26 s on 16 vCPUs (Intel Xeon).", "r²SCAN+rVV10 relaxation of a slab in our DFT code, 2 runs (96 to 140 atoms): 134 to 1,077 s each on 16 vCPUs (AMD EPYC).", "r²SCAN+rVV10 single point of a slab in our DFT code, 2 runs (96 to 140 atoms): 223 to 3,244 s each on 16 vCPUs (AMD EPYC, Intel Xeon).", "r²SCAN+rVV10 relaxation of a slab in our DFT code (44 atoms): 25 s on 16 vCPUs (AMD EPYC).", "r²SCAN+rVV10 single point of a slab in our DFT code (44 atoms): 53 s on 16 vCPUs (AMD EPYC)."]}